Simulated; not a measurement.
{"material": "P-6m2 MoP(0001) on Cm ScAl₃N₄(010) [wurtzite (11-20)]", "family": "metals on semiconductors and insulators", "design": {"substrate": "ScAl3N4", "film": "MoP", "fit": 1}, "method": "One abrupt interface between two stoichiometric slabs in vacuum, at 0 K, with the film strained to the substrate. Indices are on the axes of each space group's standard setting. Each crystal was relaxed beforehand in r²SCAN+rVV10 in VASP. The learned potential PET-MAD ranked its faces and endings, and with D3 chose the arrangement, and but for magnetic metals and some other magnets set the film's thinning and inner displacements and each slab's far face, which DFT holds as they are. r²SCAN+rVV10 in our DFT code (PAW, 480 eV, dipole correction) relaxed up to 6 Å on each side of the interface, and the same atoms of each slab alone, for up to three pairs of endings. The values are those of the pair with the highest work of separation less the cost of its two cuts, which is the potential's less what the bare slabs gain in DFT. Band edges are those of the unstrained bulk crystals in HSE06, plus any spin–orbit shift from r²SCAN in VASP, lined up by the atoms' potentials in each slab's middle, and followed to the interface along any field there.", "check_against_measurements": {"summary": "The barriers were compared with published measurements on 249 pairs, whatever face was measured and with a pair's two barriers related by its measured gap, and were 0.45 eV off for electrons and 0.53 for holes (root mean square), with the largest misses on wide gaps. Their differences between two substrates under one metal beat predicting none, though for electrons only narrowly without the gaps of over 5 eV, but those between two metals on one substrate didn't: they were 0.44 eV off against 0.38, though 70% of those measured at 0.2 eV or more had the right sign. The works were compared with those of 62 pairs, mostly from liquid drops on ceramics or glass and then raised by 28% (the median by which the solid metals' calculated surface energies exceed their liquids' measured surface tensions), and were 0.76 J/m² too high on average, most of all on nitrides, SiC and diamond, and their differences were worse than predicting none (1.04 against 0.54 J/m²). The dipole is unchecked. Where two metals' barriers were calculated to differ by 0.65 eV or more, the measured difference was typically a third of that, so a ranking of metals is the calculation's, and may not hold in real contacts. The 25 electron barriers that were calculated at 0.6 eV or less, with 1.5 eV or more for holes, were 0.5 eV too low on average. About a fifth of the library was added after this comparison: most of its magnets, ordered alloys and semimetals, every crystal of over 24 atoms, and those with Pr, Nd or a noble gas. Eleven electron barriers with those metals, seven of them Cr's, were then 0.77 eV off, or 0.43 without Cr on BN, which was 2.2 eV too low. Three more were stopped unfinished.", "properties": {"electron barrier": {"bar": "missed, with an error in a change of substrate of 0.63 eV, against a bar of 0.40 and 1.31 for predicting no change", "least_change_taken_as_resolved": "0.65 eV"}, "hole barrier": {"bar": "missed, with an error in a change of substrate of 0.80 eV, against a bar of 0.40 and 1.71 for predicting no change", "least_change_taken_as_resolved": "0.8 eV"}}, "failed": {"a barrier's change between two metals on one substrate": "an error of 0.44 eV, against a bar of 0.40 and 0.38 for predicting no change", "work of separation": "an error in a change of 1.04 J/m², against a bar of 0.45 and 0.54 for predicting no change"}}, "known_limit": "Against measurements of liquid metals on crystals with a gap, this method's works of separation did worse than predicting no change. They are those of ideal, clean faces, and can be many times the measured ones, above all on diamond, SiC and nitrides. Our DFT code often warns that a k-mesh, which is shifted off Γ, lacks the crystal's symmetry. For 107 bulk crystals with that warning, the HSE06 gaps were within 0.1 eV of VASP's. Its effect on the slabs is untested.", "warnings": ["ScAl₃N₄ is a small ordered cell, which stands for a crystal whose mixed atoms are usually disordered. Its gap and band edges may differ from a random one's by a few tenths of an eV.", "Nothing tests how far the two crystals would react in time, or whether this interface could be grown. Other faces, endings or oxygen contents can give very different values."], "substrate": {"formula": "ScAl3N4", "space_group": "Cm", "lattice_lengths_A": [11.554, 3.202, 5.592], "face": "(010)", "cells_in_the_ending": 1, "outer_planes_before_relaxing": "ScAl₃N₄, ScAl₃N₄ at 1.6 Å", "on_the_relaxed_bare_face": "each element's outermost atom lies at a depth of 0.0 Å for Sc, 0.1 Å for N and 0.4 Å for Al", "hse06_gap_eV": 5.04, "r2scan_rvv10_gap_without_spin_orbit_coupling_eV": 4.23, "spin_orbit_coupling_included": false, "bare_ionisation_energy_eV": 6.02, "bare_electron_affinity_eV": 0.98}, "film": {"formula": "MoP", "space_group": "P-6m2", "lattice_lengths_A": [3.229, 3.229, 3.18], "face": "(0001)", "cells_in_the_ending": 1, "outer_planes_before_relaxing": "Mo, P at 1.6 Å", "on_the_relaxed_bare_face": "each element's outermost atom lies at a depth of 0.0 Å for Mo and 1.4 Å for P", "note": "The lattice lengths are the unstrained crystal's, and the bare levels the strained film's.", "bare_work_function_eV": 4.17}, "fit": "6 cells of MoP(0001) on 1 of ScAl₃N₄(010), with [10-10] along [001], in 56.5 Å² and 144 atoms; the film is strained by +4.4% and +0.0% in the plane and −1.2% along its normal", "values": {"electron_barrier_eV": 2.23, "hole_barrier_eV": 2.81, "work_of_separation_J_per_m2": 3.2, "shortest_distance_across_A": 1.98, "interface_dipole_eV": 0.96}, "standard_errors": {}, "definitions": {"electron_barrier_eV": "The substrate's conduction edge less the Fermi level.", "hole_barrier_eV": "The Fermi level less the substrate's valence edge.", "work_of_separation_J_per_m2": "The energy to part the interface into two relaxed slabs, with the film still strained.", "shortest_distance_across_A": "The shortest distance between an atom of the substrate and one of the film.", "interface_dipole_eV": "How far joining raises the film's levels against the substrate's, from where a common vacuum level puts them."}, "search": ["the learned potential PET-MAD, with D3's dispersion, relaxed 32 placings of 2 pairs of endings, and has a work of separation of 3.30 J/m² for this one", "ScAl₃N₄ ends, before relaxing and in one cell of its face, in ScAl₃N₄, ScAl₃N₄ at 1.6 Å", "MoP ends, before relaxing and in one cell of its face, in Mo, P at 1.6 Å", "ScAl₃N₄'s indices are on its ordered cell's axes, and its (010) is the (11-20) face of its parent wurtzite"], "other_endings": ["in the same DFT with MoP ending in P, Mo at 1.6 Å, which ranks 0.98 J/m² behind: electron barrier 1.60 eV, hole barrier 3.43 eV, dipole +3.00 eV and work of separation 2.22 J/m², with a bare work function of 5.58 eV for MoP and P–N nearest across (its joined cell's furthest atom, of N, moved 0.65 Å)"], "bonding": "shortest distance across 1.98 Å (Mo–N, the film's atom first); contacts within 1.17 times their covalent radii and 0.7 Å of both atoms' shortest: Mo–N 10.6 per nm² at 1.98–2.27 Å, Mo–Al 7.1 per nm² at 2.49–2.81 Å, Mo–Sc 1.8 per nm² at 2.77 Å, P–Sc 1.8 per nm² at 3.17 Å", "structure": {"cell_A": [[5.592, 0.0, 0.0], [0.0, 10.111, 0.0], [0.0, 0.0, 44.8]], "symbols": "Sc Al Al Al N N N N Sc Al Al Al N N N N Sc Al Al Al N N N N Sc Al Al Al N N N N Sc Al Al Al N N N N Sc Al Al Al N N N N Sc Al Al Al N N N N Sc Al Al Al N N N N Sc Al Al Al N N N N Sc Al Al Al N N N N Sc Al Al Al N N N N Sc Al Al Al N N N N P Mo P Mo P Mo P Mo P Mo P Mo P Mo P Mo P Mo P Mo P Mo P Mo P Mo P Mo P Mo P Mo P Mo P Mo P Mo P Mo P Mo P Mo P Mo P Mo", "substrate_atoms": 96, "positions_from_the_learned_potential_A": [[2.72, 4.99, 7.05], [4.48, 2.71, 7.62], [3.01, 0.13, 7.5], [4.41, 7.66, 7.53], [4.64, 4.47, 7.33], [2.86, 1.93, 7.41], [4.55, 9.41, 7.13], [2.78, 6.93, 7.41], [0.03, 10.06, 8.72], [1.87, 7.6, 8.86], [5.57, 5.1, 8.82], [1.83, 2.55, 8.87], [2.0, 9.51, 8.86], [0.0, 7.06, 8.87], [1.73, 4.41, 8.74], [0.01, 2.03, 8.92], [2.77, 5.04, 10.4], [4.69, 2.62, 10.51], [2.84, 0.04, 10.47], [4.64, 7.6, 10.49], [4.78, 4.52, 10.46], [2.82, 2.01, 10.47], [4.58, 9.48, 10.4], [2.78, 7.12, 10.49], [0.0, 10.11, 12.05], [1.91, 7.68, 12.05], [0.04, 5.11, 12.05], [1.86, 2.54, 12.05], [2.0, 9.58, 12.05], [0.04, 7.07, 12.05], [1.76, 4.41, 12.05], [0.0, 2.08, 12.05], [2.8, 5.05, 13.65], [4.7, 2.63, 13.65], [2.83, 0.05, 13.65], [4.66, 7.6, 13.65], [4.79, 4.53, 13.65], [2.84, 2.01, 13.65], [4.55, 9.47, 13.65], [2.8, 7.13, 13.65], [0.0, 10.11, 15.25], [1.91, 7.68, 15.25], [0.04, 5.11, 15.25], [1.86, 2.54, 15.25], [2.0, 9.58, 15.25], [0.04, 7.07, 15.25], [1.76, 4.41, 15.25], [0.0, 2.08, 15.25], [2.8, 5.05, 16.85], [4.7, 2.63, 16.85], [2.83, 0.05, 16.85], [4.66, 7.6, 16.85], [4.79, 4.53, 16.85], [2.84, 2.01, 16.85], [4.55, 9.47, 16.85], [2.8, 7.13, 16.85], [0.0, 10.11, 18.45], [1.91, 7.68, 18.45], [0.04, 5.11, 18.45], [1.86, 2.54, 18.45], [2.0, 9.58, 18.45], [0.04, 7.07, 18.45], [1.76, 4.41, 18.45], [0.0, 2.08, 18.45], [2.78, 5.02, 20.11], [4.7, 2.63, 20.04], [2.84, 0.05, 20.02], [4.64, 7.59, 20.01], [4.79, 4.53, 20.07], [2.82, 2.03, 20.07], [4.56, 9.47, 20.06], [2.8, 7.1, 20.03], [0.02, 0.05, 21.63], [1.87, 7.62, 21.59], [0.02, 5.08, 21.67], [1.85, 2.59, 21.66], [1.96, 9.52, 21.56], [0.02, 7.02, 21.59], [1.78, 4.45, 21.84], [5.58, 2.13, 21.66], [2.69, 4.96, 23.6], [4.69, 2.6, 23.27], [2.86, 0.02, 23.04], [4.61, 7.62, 23.07], [4.74, 4.54, 23.31], [2.84, 1.96, 23.19], [4.53, 9.46, 23.18], [2.8, 7.06, 23.19], [5.42, 9.68, 24.95], [1.96, 7.78, 24.71], [5.46, 5.49, 24.76], [1.89, 1.65, 24.82], [1.95, 9.74, 24.65], [0.1, 7.35, 24.6], [1.52, 4.74, 25.54], [5.58, 1.74, 24.7], [3.49, 4.59, 37.75], [5.38, 4.59, 36.21], [3.5, 4.6, 34.63], [5.38, 4.6, 33.06], [3.49, 4.6, 31.51], [5.4, 4.61, 30.0], [3.53, 4.65, 28.5], [5.48, 4.52, 27.04], [3.49, 7.96, 37.75], [5.38, 7.96, 36.21], [3.5, 7.97, 34.63], [5.38, 7.97, 33.06], [3.5, 8.01, 31.48], [5.37, 8.01, 29.91], [3.47, 7.98, 28.25], [5.3, 7.61, 26.81], [0.7, 6.28, 37.75], [2.58, 6.28, 36.21], [0.7, 6.28, 34.63], [2.58, 6.28, 33.06], [0.69, 6.32, 31.51], [2.59, 6.35, 29.97], [0.74, 6.31, 28.43], [2.56, 6.08, 26.88], [3.49, 1.22, 37.75], [5.38, 1.22, 36.21], [3.5, 1.23, 34.63], [5.38, 1.23, 33.06], [3.5, 1.19, 31.47], [5.35, 1.14, 29.84], [3.42, 1.21, 28.22], [5.09, 1.99, 26.61], [0.7, 9.65, 37.75], [2.58, 9.65, 36.21], [0.7, 9.65, 34.63], [2.58, 9.65, 33.06], [0.71, 9.65, 31.46], [2.56, 9.64, 29.88], [0.58, 9.6, 28.06], [2.53, 9.62, 26.74], [0.7, 2.91, 37.75], [2.58, 2.91, 36.21], [0.7, 2.91, 34.63], [2.58, 2.91, 33.06], [0.7, 2.88, 31.49], [2.6, 2.87, 29.96], [0.75, 2.88, 28.47], [2.56, 3.25, 26.86]], "relaxed_positions_A": [[2.72, 4.99, 7.05], [4.48, 2.71, 7.62], [3.01, 0.13, 7.5], [4.41, 7.66, 7.53], [4.64, 4.47, 7.33], [2.86, 1.93, 7.41], [4.55, 9.41, 7.13], [2.78, 6.93, 7.41], [0.03, 10.06, 8.72], [1.87, 7.6, 8.86], [5.57, 5.1, 8.82], [1.83, 2.55, 8.87], [2.0, 9.51, 8.86], [0.0, 7.06, 8.87], [1.73, 4.41, 8.74], [0.01, 2.03, 8.92], [2.77, 5.04, 10.4], [4.69, 2.62, 10.51], [2.84, 0.04, 10.47], [4.64, 7.6, 10.49], [4.78, 4.52, 10.46], [2.82, 2.01, 10.47], [4.58, 9.48, 10.4], [2.78, 7.12, 10.49], [0.0, 10.11, 12.05], [1.91, 7.68, 12.05], [0.04, 5.11, 12.05], [1.86, 2.54, 12.05], [2.0, 9.58, 12.05], [0.04, 7.07, 12.05], [1.76, 4.41, 12.05], [0.0, 2.08, 12.05], [2.8, 5.05, 13.65], [4.7, 2.63, 13.65], [2.83, 0.05, 13.65], [4.66, 7.6, 13.65], [4.79, 4.53, 13.65], [2.84, 2.01, 13.65], [4.55, 9.47, 13.65], [2.8, 7.13, 13.65], [0.0, 10.11, 15.25], [1.91, 7.68, 15.25], [0.04, 5.11, 15.25], [1.86, 2.54, 15.25], [2.0, 9.58, 15.25], [0.04, 7.07, 15.25], [1.76, 4.41, 15.25], [0.0, 2.08, 15.25], [2.8, 5.05, 16.85], [4.7, 2.63, 16.85], [2.83, 0.05, 16.85], [4.66, 7.6, 16.85], [4.79, 4.53, 16.85], [2.84, 2.01, 16.85], [4.55, 9.47, 16.85], [2.8, 7.13, 16.85], [0.0, 10.11, 18.45], [1.91, 7.68, 18.45], [0.04, 5.11, 18.45], [1.86, 2.54, 18.45], [2.0, 9.58, 18.45], [0.04, 7.07, 18.45], [1.76, 4.41, 18.45], [0.0, 2.08, 18.45], [2.78, 5.01, 20.13], [4.7, 2.63, 20.05], [2.83, 0.06, 20.03], [4.64, 7.59, 20.02], [4.79, 4.52, 20.06], [2.82, 2.04, 20.07], [4.56, 9.48, 20.06], [2.8, 7.08, 20.02], [0.01, 0.03, 21.66], [1.87, 7.61, 21.6], [0.01, 5.08, 21.68], [1.84, 2.58, 21.68], [1.96, 9.52, 21.56], [0.02, 7.03, 21.59], [1.77, 4.45, 21.85], [5.58, 2.11, 21.66], [2.69, 4.96, 23.63], [4.68, 2.59, 23.28], [2.85, 0.01, 23.06], [4.6, 7.61, 23.09], [4.72, 4.54, 23.29], [2.84, 1.94, 23.19], [4.52, 9.45, 23.18], [2.79, 7.06, 23.18], [5.4, 9.69, 24.99], [1.94, 7.75, 24.72], [5.47, 5.46, 24.75], [1.88, 1.64, 24.82], [1.94, 9.73, 24.66], [0.08, 7.32, 24.62], [1.51, 4.71, 25.49], [5.57, 1.75, 24.72], [3.49, 4.58, 37.76], [5.37, 4.58, 36.22], [3.49, 4.59, 34.64], [5.37, 4.59, 33.07], [3.47, 4.59, 31.53], [5.39, 4.6, 30.01], [3.53, 4.64, 28.47], [5.52, 4.47, 27.04], [3.49, 7.95, 37.76], [5.37, 7.95, 36.22], [3.49, 7.96, 34.64], [5.37, 7.96, 33.07], [3.49, 8.0, 31.49], [5.36, 8.01, 29.92], [3.43, 7.95, 28.24], [5.33, 7.62, 26.83], [0.69, 6.27, 37.76], [2.58, 6.27, 36.22], [0.7, 6.27, 34.64], [2.58, 6.27, 33.07], [0.68, 6.31, 31.52], [2.58, 6.33, 29.99], [0.7, 6.3, 28.47], [2.47, 6.07, 26.91], [3.49, 1.21, 37.76], [5.37, 1.21, 36.22], [3.49, 1.22, 34.64], [5.37, 1.22, 33.07], [3.49, 1.17, 31.49], [5.33, 1.14, 29.85], [3.4, 1.2, 28.22], [5.14, 2.02, 26.63], [0.69, 9.64, 37.76], [2.58, 9.64, 36.22], [0.7, 9.64, 34.64], [2.58, 9.64, 33.07], [0.7, 9.64, 31.48], [2.54, 9.64, 29.89], [0.56, 9.62, 28.07], [2.51, 9.61, 26.74], [0.69, 2.9, 37.76], [2.58, 2.9, 36.22], [0.7, 2.9, 34.64], [2.58, 2.9, 33.07], [0.69, 2.87, 31.52], [2.61, 2.86, 29.98], [0.76, 2.87, 28.54], [2.47, 3.21, 26.89]], "largest_force_eV_per_A": 0.021}, "run_times": ["structure search with the learned potential PET-MAD and D3 (144 atoms): 282 s on 16 vCPUs (AMD EPYC).", "r²SCAN+rVV10 potentials and edges of a bulk crystal in our DFT code (8 atoms): 4 s on 16 vCPUs (AMD EPYC).", "HSE06 band edges of a bulk crystal in our DFT code (8 atoms): 8 s on 16 vCPUs (AMD EPYC).", "r²SCAN+rVV10 relaxation of a slab in our DFT code, 5 runs (48 to 144 atoms): 47 to 650 s each on 16 vCPUs (Intel Xeon).", "r²SCAN+rVV10 single point of a slab in our DFT code, 5 runs (48 to 144 atoms): 52 to 461 s each on 16 vCPUs (Intel Xeon)."]}